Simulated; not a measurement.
{"series": "Adsorption of SiMe3(OH) on bare oxides", "what_changes": "the oxide", "about": "These values are gathered from the members' own records, and the series may have further members that aren't given here. A pair of members is compared in the methods that have both. The methods disagree on it if two put it in opposite orders, each by more than any stated margin, and it's otherwise too close to tell if one is within that margin. Signs are counted likewise. A percentage is null where the mean size is within the margin. Agreement between methods doesn't show that they're right.", "quantities": [{"quantity": "adsorption energy, in eV", "methods_and_checks": ["Plane-wave PAW DFT, with one adsorbate in a periodic slab's cell. A learned potential proposed the poses, r²SCAN+rVV10 relaxed the best, and the other functionals took its lowest structure, which they relaxed again on metals and left as it was elsewhere, so another form may be lower in them. Each value is for the lowest structure found in which the adsorbate stays whole, counted from the clean slab and the free adsorbate, and is negative for binding. A member that reacted in every start, or in effect in its lowest structure, is missing. Reactions weren't searched for and no barrier was calculated, so a member with no remark on a lower product may be only metastable too. Members can also differ in their cell, as each one's coverage shows, and unlike surfaces in their slab's thickness and in how fully they're ended."], "members": [{"member": "bare α-Al₂O₃(0001)", "note": "0.7 per nm²; O bonded to the surface's Al at 1.88 Å; the search also met a lower product of a reaction, at -2.04 eV in r²SCAN+rVV10; its class is unchecked against measurements", "r²SCAN+rVV10": -1.89, "rev-vdW-DF2": -1.72, "RPBE-D3": -1.72, "HSE06-D3": -2.04, "ωB97M-V": -1.92}, {"member": "bare anatase TiO₂(101)", "note": "0.9 per nm²; O bonded to the surface's Ti at 2.20 Å, hydrogen-bonded; its class is unchecked against measurements", "r²SCAN+rVV10": -1.34, "rev-vdW-DF2": -1.15, "RPBE-D3": -1.2, "HSE06-D3": -1.42, "ωB97M-V": -1.37}, {"member": "bare monoclinic ZrO₂(-111)", "note": "0.8 per nm²; O bonded to the surface's Zr at 2.29 Å, hydrogen-bonded; the search also met a lower product of a reaction, at -2.09 eV in r²SCAN+rVV10; its class is unchecked against measurements", "r²SCAN+rVV10": -1.54, "rev-vdW-DF2": -1.35, "RPBE-D3": -1.33, "HSE06-D3": -1.65, "ωB97M-V": -1.6}, {"member": "bare monoclinic HfO₂(-111)", "note": "0.8 per nm²; O bonded to the surface's Hf at 2.25 Å, hydrogen-bonded; the search also met a lower product of a reaction, at -2.26 eV in r²SCAN+rVV10; its class is unchecked against measurements", "r²SCAN+rVV10": -1.64, "rev-vdW-DF2": -1.42, "RPBE-D3": -1.38, "HSE06-D3": -1.72, "ωB97M-V": -1.69}], "agreement": {"margin": 0.05, "all methods": {"on_each_member's_sign": {"agree": 4, "disagree": 0}, "on_each_pair's_order": {"agree": 5, "disagree": 0, "too_close_to_tell": 1}}, "rev-vdW-DF2 against r²SCAN+rVV10": {"on_each_member's_sign": {"agree": 4, "disagree": 0}, "on_each_pair's_order": {"agree": 6, "disagree": 0}, "mean_difference": 0.193, "mean_absolute_difference_as_percent_of_the_mean_size": 12.0, "mean_absolute_difference_in_changes_between_members_as_percent_of_their_mean_size": 8.6}, "RPBE-D3 against r²SCAN+rVV10": {"on_each_member's_sign": {"agree": 4, "disagree": 0}, "on_each_pair's_order": {"agree": 5, "disagree": 0, "too_close_to_tell": 1}, "mean_difference": 0.195, "mean_absolute_difference_as_percent_of_the_mean_size": 12.2, "mean_absolute_difference_in_changes_between_members_as_percent_of_their_mean_size": 22.9}, "HSE06-D3 against r²SCAN+rVV10": {"on_each_member's_sign": {"agree": 4, "disagree": 0}, "on_each_pair's_order": {"agree": 6, "disagree": 0}, "mean_difference": -0.105, "mean_absolute_difference_as_percent_of_the_mean_size": 6.6, "mean_absolute_difference_in_changes_between_members_as_percent_of_their_mean_size": 13.7}, "ωB97M-V against r²SCAN+rVV10": {"on_each_member's_sign": {"agree": 4, "disagree": 0}, "on_each_pair's_order": {"agree": 6, "disagree": 0}, "mean_difference": -0.0425, "mean_absolute_difference_as_percent_of_the_mean_size": 2.7, "mean_absolute_difference_in_changes_between_members_as_percent_of_their_mean_size": 6.3}}}]}